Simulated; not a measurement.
{"subject": "a clean grain boundary", "material": "TiC (rock salt)", "boundary": "Σ5 (001) twist boundary", "method": "Plane-wave PAW DFT in our DFT code, at 0 K, without vibrations or spin–orbit coupling. The cell is a periodic bicrystal of 130 atoms, with two equivalent boundaries about 14 Å apart. r²SCAN relaxed its atoms (to 0.01 eV/Å, from a shaken start in place of the program's test for saddles) and its third vector, with the other two held at r²SCAN's bulk lattice. The boundary's energy is the bicrystal's excess over the perfect crystal, on the same k-points in the plane. The work of separation is the energy to part one boundary into two faces in the same repeat, so it has no plastic work and no larger reconstruction. The faces are as the cut leaves them, and may keep part of the boundary. r²SCAN relaxed the faces on a coarser mesh, and their energy is on the bicrystal's. The values in PBEsol and RPBE are single points on r²SCAN's structures, scaled evenly to each method's own bulk volume. The bicrystal's mesh has 98 k-points, a Gaussian smearing of 0.15 eV is extrapolated to none, and the smooth cutoff's middle is 450 eV in r²SCAN, 450 eV in PBEsol and 450 eV in RPBE. The search for lower electronic states was on for these energies.", "search": "Potentials only proposed the structures. 1,577 trials, many with annealing, varied the grains' slide and the boundary's number of atoms, in repeats of up to 2 coincidence cells, at the crystal's own composition. Most ran on the learned potential NEP89, and the learned potential PET-MAD ranked the best. The first two searches, which were independent, ended on the same energy. r²SCAN relaxed 4 candidates, and this is the lowest that ended soundly, or the simplest within 0.003 J/m² plus 0.7% of it. The cut is the weakest that the potential found among 112 flat and wavy ones.", "lab_check": "Our energies of conducting compounds' boundaries have no lab check, as we found no usable measurement.", "our_tests": "These are of samples from all our crystals. Of 62 boundaries searched again, about three times as long and from other seeds, 4 fell by 3 to 5% in energy and no other by over 1%. In 30, grains 1.7 times as thick changed the energy by 1.3% on average (at most 6.5%), and the excess volume by 0.03 Å (10% of its mean). Relaxing 13 again, with no symmetry and the program's own tolerances and test for saddles, left 12 within 0.5%, while one grain of the other transformed. On six, VASP's r²SCAN was within 3% of our DFT code's in the work of separation, and in the energy within 4%, or 0.003 J/m² for a twin of 0.02.", "doubts": ["Its work of separation is an upper bound, as a larger repeat or a further search may find a weaker cut."], "geometry": {"disorientation_deg": 36.9, "lower_grain's_directions": {"x": "[310]", "y": "[-130]"}, "r²SCAN_lattice_constants_A": [4.328, 4.328, 4.328], "in_series": ["twist on (001), at 36.9° (the twist angle)"]}, "boundary_energy_J_m2": {"r²SCAN": 1.998, "PBEsol": 1.68, "RPBE": 1.664}, "work_of_separation_J_m2": {"r²SCAN": 1.6, "PBEsol": 2.13, "RPBE": 1.2}, "agreement": "The methods agree on the sign of the boundary's energy, and span 17% of r²SCAN's value. The methods agree on the sign of the work of separation, and span 58% of r²SCAN's value.", "r²SCAN_plain_faces": {"about": "r²SCAN relaxed the perfect crystal's slab, 14 Å thick or more and in its smallest repeat, at the flat cut on this plane that the potential found weakest. Where the grains' planes differ, it's the mean of their two slabs. The work to those faces is the work of that cleaving less the boundary's energy.", "work_of_cleaving_the_perfect_crystal_J_m2": 3.57, "work_of_separation_to_those_faces_J_m2": 1.57}, "r²SCAN_form": {"about": "A bond joins unlike atoms within 2.7 Å, so any between like atoms go uncounted. An atom is disturbed if its nearest shells, of twelve or more atoms, lie, as a root mean square, over a tenth of the shortest bond from their places in either grain. A hole's radius is the distance from its middle to the nearest nucleus. Counts are for one boundary.", "excess_volume_A3_per_A2": -0.02, "repeat_in_coincidence_cells": 1, "repeat's_area_A2": 46.8, "the_boundary's_plane_is": "no mirror or glide plane", "disturbed_atoms_per_nm2": 42.7, "net_bonds_missing_per_nm2": -12.8, "bonds_cut_in_separation_per_nm2": 38.4, "shortest_distances_A": {"bicrystal": {"C–C": 1.51, "C–Ti": 2.03, "Ti–Ti": 2.64}, "bulk": {"C–C": 3.06, "C–Ti": 2.16, "Ti–Ti": 3.06}}, "roomiest_hole's_radius_A": {"bicrystal": 1.86, "bulk": 1.87}}, "r²SCAN_sites": {"about": "The 7 most disturbed of the boundary's unlike sites, and then the bulk's.", "columns": ["element", "height_over_the_boundary_A", "in_each_repeat", "bonds", "shortest_bond_A", "mean_bond_A", "voronoi_volume_A3", "bader_charge_e"], "rows": [["C", 0.62, 8, 7, 2.21, 2.37, 9.4, -1.37], ["C", 1.2, 2, 6, 2.09, 2.11, 9.2, -1.81], ["Ti", 1.21, 8, 7, 2.03, 2.26, 10.5, 1.65], ["Ti", 0.99, 2, 6, 2.15, 2.22, 11.0, 1.73], ["C", 3.14, 2, 6, 2.15, 2.18, 10.4, -1.93], ["C", 3.24, 8, 6, 2.03, 2.15, 9.9, -1.88], ["Ti", 3.32, 8, 5, 2.06, 2.14, 10.9, 1.74], ["Ti", "bulk", null, 6, 2.16, 2.16, 10.1, 1.79], ["C", "bulk", null, 6, 2.16, 2.16, 10.1, -1.79]]}, "r²SCAN_other_forms": [{"repeat_in_coincidence_cells": 1, "boundary_energy_J_m2": 2.035, "excess_volume_A3_per_A2": 0.05}, {"repeat_in_coincidence_cells": 1, "boundary_energy_J_m2": 2.059, "excess_volume_A3_per_A2": 0.1}], "r²SCAN_structure": {"about": "The relaxed bicrystal, in Cartesian Å. One boundary lies at z = 14.04, and the other at about 1.", "cell": [[6.842, 0.0, 0.0], [0.0, 6.842, 0.0], [2.055, 2.052, 28.09]], "atoms": ["Ti 1.03 6.50 0.09", "C 1.73 4.40 0.46", "C 0.32 1.76 0.46", "C 5.77 5.79 0.46", "C 3.12 0.37 0.46", "C 2.35 3.79 1.69", "C 6.54 2.37 1.70", "C 5.15 5.18 1.70", "C 3.74 0.98 1.70", "Ti 4.45 3.08 2.07", "C 1.03 6.50 2.28", "Ti 1.70 1.64 2.28", "Ti 0.35 4.52 2.28", "Ti 5.89 0.34 2.29", "Ti 3.01 5.82 2.29", "C 4.45 3.08 4.22", "C 5.80 0.35 4.31", "C 1.71 1.72 4.32", "C 0.34 4.43 4.32", "C 3.09 5.81 4.32", "Ti 3.77 1.04 4.39", "Ti 6.49 2.40 4.39", "Ti 5.12 5.12 4.39", "Ti 2.40 3.75 4.39", "Ti 1.03 6.50 4.40", "C 6.50 2.40 6.46", "C 5.13 5.13 6.46", "C 3.76 1.03 6.46", "C 2.40 3.76 6.47", "C 1.03 6.50 6.49", "Ti 4.45 3.08 6.50", "Ti 5.82 7.19 6.50", "Ti 3.08 5.81 6.51", "Ti 7.19 4.45 6.50", "Ti 1.71 1.71 6.50", "Ti 3.77 1.03 8.61", "Ti 6.50 2.39 8.61", "Ti 5.13 5.13 8.61", "Ti 2.40 3.76 8.62", "Ti 1.03 6.50 8.62", "C 5.82 7.18 8.63", "C 4.45 3.08 8.65", "C 1.71 1.71 8.66", "C 7.19 4.45 8.66", "C 3.08 5.81 8.66", "Ti 5.82 7.18 10.72", "Ti 4.44 3.09 10.72", "Ti 7.19 4.44 10.73", "Ti 1.72 1.72 10.73", "Ti 3.07 5.81 10.73", "C 3.75 1.03 10.80", "C 5.13 5.12 10.80", "C 6.50 2.41 10.80", "C 1.04 6.50 10.81", "C 2.40 3.76 10.90", "Ti 3.84 1.02 12.83", "Ti 6.49 2.32 12.84", "Ti 0.96 6.51 12.83", "Ti 5.14 5.20 12.84", "C 5.82 7.18 12.84", "Ti 2.40 3.76 13.05", "C 3.10 5.86 13.42", "C 1.69 1.67 13.42", "C 7.14 4.47 13.42", "C 4.49 3.06 13.43", "C 3.72 6.48 14.66", "C 7.91 7.89 14.66", "C 6.52 5.09 14.66", "C 5.11 2.44 14.66", "Ti 5.82 7.18 15.03", "C 2.40 3.76 15.24", "Ti 1.72 5.74 15.24", "Ti 3.08 1.78 15.24", "Ti 7.26 3.08 15.25", "Ti 4.38 4.44 15.25", "C 5.82 7.18 17.18", "C 1.71 5.83 17.28", "C 7.17 3.08 17.28", "C 3.08 1.70 17.28", "C 4.46 4.45 17.28", "Ti 6.49 5.14 17.36", "Ti 5.14 2.39 17.36", "Ti 7.86 7.86 17.36", "Ti 3.77 6.51 17.36", "Ti 2.40 3.76 17.36", "C 6.50 5.13 19.42", "C 5.13 2.39 19.42", "C 7.87 7.87 19.42", "C 3.77 6.50 19.42", "C 2.40 3.76 19.46", "Ti 5.82 7.19 19.47", "Ti 7.19 3.08 19.48", "Ti 4.45 4.45 19.48", "Ti 1.71 5.81 19.48", "Ti 3.08 1.71 19.48", "C 5.82 7.18 21.60", "Ti 6.50 5.13 21.60", "C 1.71 5.82 21.60", "C 7.18 3.08 21.60", "C 4.45 4.45 21.60", "Ti 7.87 7.87 21.60", "Ti 3.76 6.50 21.60", "Ti 5.13 2.39 21.60", "Ti 2.40 3.76 21.61", "C 3.08 1.71 21.61", "Ti 5.82 7.18 23.73", "Ti 8.55 5.82 23.73", "Ti 4.45 4.45 23.73", "Ti 7.19 3.08 23.73", "Ti 3.08 8.55 23.74", "C 6.50 5.13 23.75", "C 3.77 6.50 23.79", "C 7.87 7.87 23.79", "C 5.13 2.39 23.79", "C 2.40 3.76 23.79", "Ti 6.50 5.13 25.85", "Ti 5.12 2.39 25.85", "Ti 2.40 3.75 25.85", "Ti 3.76 6.51 25.85", "Ti 7.88 7.88 25.85", "C 5.81 7.20 25.93", "C 4.44 4.44 25.93", "C 8.57 5.82 25.93", "C 7.19 3.07 25.93", "C 3.08 8.55 26.03", "Ti 8.48 5.81 27.96", "Ti 4.52 4.45 27.96", "Ti 5.82 7.11 27.97", "Ti 7.18 3.15 27.97", "C 6.50 5.13 27.97"]}, "run_times": ["search for the boundary's low forms, on the learned potential NEP89 (in LAMMPS) and the learned potential PET-MAD, 2 runs: 1,043 to 1,227 s each on 16 vCPUs (Intel Xeon).", "r²SCAN relaxation of the bulk, in our DFT code (2 atoms): 14 s on 16 vCPUs (AMD EPYC).", "r²SCAN relaxation of one form of the boundary, with single points of it and of the perfect crystal, in our DFT code, 4 runs (130 to 260 atoms): 365 to 1,055 s each on 32 vCPUs (AMD EPYC, Intel Xeon).", "r²SCAN single points of the bicrystal and the perfect crystal, in our DFT code (130 atoms): 833 s on 32 vCPUs (AMD EPYC).", "search for the weakest cut, on the learned potential PET-MAD (130 atoms): 127 s on 16 vCPUs (AMD EPYC).", "r²SCAN relaxation and single point of the cleaved cell, in our DFT code (130 atoms): 493 s on 32 vCPUs (AMD EPYC).", "PBEsol relaxation of the bulk, in our DFT code (2 atoms): 14 s on 16 vCPUs (AMD EPYC).", "PBEsol single points of the bicrystal and the perfect crystal, in our DFT code (130 atoms): 28 s on one H100.", "PBEsol single point of the cleaved cell, in our DFT code (130 atoms): 27 s on one H100.", "RPBE relaxation of the bulk, in our DFT code (2 atoms): 12 s on 16 vCPUs (AMD EPYC).", "RPBE single points of the bicrystal and the perfect crystal, in our DFT code (130 atoms): 32 s on one H100.", "RPBE single point of the cleaved cell, in our DFT code (130 atoms): 20 s on one H100.", "r²SCAN single points of the bicrystal and the perfect crystal, in our DFT code, 2 runs (130 atoms): 45 to 48 s each on one H100.", "search for the perfect crystal's weakest flat cut, on the learned potential PET-MAD (14 atoms): 17 s on 8 vCPUs (AMD EPYC).", "r²SCAN relaxation and single point of the cleaved cell, in our DFT code (14 atoms): 141 s on 8 vCPUs (AMD EPYC)."]}